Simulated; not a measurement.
{"title": "Diffusion of Ni through ZrB₂, as an interstitial", "series": ["Guests in ZrB₂, between the sites", "Ni in conducting borides, oxides and phosphides, between the sites"], "method": "Plane-wave PAW DFT in our DFT code, in a neutral periodic cell of the ideal crystal, of fixed size, at 0 K, with no zero-point energy or spin–orbit coupling. The learned potential PET-OMat-S 1.0 proposed starting structures, and gives none of the values. r²SCAN relaxed them with quicker settings: a 2×2×2 k-mesh, a smearing of 0.2 eV, coarser grids, larger cores for a host's late metals, and plane waves that fade out around 390 eV. r²SCAN's energies are single points at those structures, on a 5×5×5 mesh (interpolated from a coarser one) with that cutoff at 510 eV and a search for lower electronic and magnetic states, and are extrapolated from a smearing of 0.1 eV to none. PBEsol, RPBE and optB86b-vdW gave single points on the coarse mesh, with spin only where r²SCAN has moments and with those structures stretched to each one's own lattice, and take r²SCAN's correction for the mesh. HSE06 did likewise at r²SCAN's lattice, for r²SCAN's lowest form and highest saddle alone, though a hybrid on so coarse a mesh is unreliable in a conductor.", "search": "The potential found 11 forms and tried 91 paths between them. r²SCAN then made 25 relaxations, screened the saddles that could matter by single points, and made 23 climbing-image elastic bands, from bent starts. No saddle's vibrations were calculated. The search lets the guest push out a host atom that stays near, but adds no other defect to the ideal crystal. This is diffusion through the perfect lattice, while in a real film grain boundaries are often much faster.", "definitions": "The migration barrier is the highest saddle of the lowest path found on which the guest can travel without end, over the defect's lowest form. The highest saddle over the guest's own element is the solution energy plus the barrier. The guest comes from face-centred cubic Ni, whose atoms' moments, in μB, are 0.7 in r²SCAN, 0.6 in PBEsol, 0.7 in RPBE and 0.6 in optB86b-vdW. A relaxation volume is by how much the defect would swell the crystal at a fixed shape (which the bulk modulus also assumes), and directions are on the conventional cell's three axes.", "known_errors": "Interstitials' barriers in compounds haven't been checked against measurements. In tests, a final mesh 1.6 times as dense moved 9 barriers by 0.01 eV on average (0.4% of their size, and 0.03 eV at most), and 21 vacancies' formation energies by 0.03 eV on average (1.4% of their size, and 0.13 eV at most). Cells of twice the size moved 14 barriers by 0.09 eV on average (3.0% of their size, and 0.39 eV at most), and 12 vacancies' formation energies by 0.07 eV on average (2.3% of their size, and 0.29 eV at most). VASP in our DFT code's place moved 7 barriers by 0.01 eV on average (0.3% of their size, and 0.02 eV at most), and 4 vacancies' formation energies by 0.01 eV on average (0.3% of their size, and 0.02 eV at most). The search can miss a lower path or form. Of 53 routes that a test searched again, twice as hard and with other potentials, 4 ended with a saddle or a resting form over 0.1 eV lower, and 2 with one that much higher, by up to 23% of the barrier. ", "host": {"name": "ZrB₂", "structure": "AlB₂ type", "space_group": "P6/mmm (191)", "r²SCAN lattice constants, Å": [3.168, 3.168, 3.551], "r²SCAN bulk modulus, GPa": 243, "supercell": "192 sites, at least 12.67 Å from their images", "formation energy, eV per atom": {"r²SCAN": -1.07, "PBEsol": -1.08, "RPBE": -1.0, "optB86b-vdW": -1.05}, "r²SCAN mean Bader charges, e": {"Zr": 1.65, "B": -0.83}, "r²SCAN chemical potentials, in eV from the pure elements'": {"Zr-rich": {"Zr": 0.0, "B": -1.6}, "B-rich": {"Zr": -3.2, "B": 0.0}}}, "values": {"migration barrier, eV": {"r²SCAN": 1.76, "PBEsol": 1.54, "RPBE": 1.79, "optB86b-vdW": 1.67, "HSE06": 1.64}, "solution energy, eV": {"r²SCAN": 5.61, "PBEsol": 5.8, "RPBE": 5.55, "optB86b-vdW": 5.63}, "highest saddle over the guest's own element, eV": {"r²SCAN": 7.37, "PBEsol": 7.35, "RPBE": 7.34, "optB86b-vdW": 7.29}, "directions": "That barrier is for travel within the (0 0 1) plane or any equivalent.", "migration barrier in all three dimensions, eV": {"r²SCAN": 2.01, "PBEsol": 1.88, "RPBE": 1.99, "optB86b-vdW": 1.94}, "with the guest never resting on a host atom's site": {"lowest such form over the lowest of all, eV": {"r²SCAN": 1.37, "PBEsol": 1.26, "RPBE": 1.42, "optB86b-vdW": 1.39}, "migration barrier from that form, eV": {"r²SCAN": 0.39, "PBEsol": 0.28, "RPBE": 0.37, "optB86b-vdW": 0.28}}, "agreement": "r²SCAN, PBEsol, RPBE and optB86b-vdW put the migration barrier from 1.54 to 1.79 eV, a spread of 14% of r²SCAN's value."}, "rates": {"about": "Each is log₁₀ of a rate in s⁻¹, as ν exp(−E/kT) with that functional's energy. ν is 2 THz, the frequency in a sine-shaped well of the limiting hop's r²SCAN height, length and mass. That leaves out the entropy and the number of equivalent hops, which can add two or more decades, and an error of 0.1 eV is 0.75 decades at 400 °C.", "one interstitial's passages over the highest saddle": {"100 °C": {"r²SCAN": -11.5, "PBEsol": -8.5, "RPBE": -11.9, "optB86b-vdW": -10.2}, "400 °C": {"r²SCAN": -0.9, "PBEsol": 0.8, "RPBE": -1.1, "optB86b-vdW": -0.2}, "800 °C": {"r²SCAN": 4.0, "PBEsol": 5.1, "RPBE": 3.9, "optB86b-vdW": 4.5}}}, "the lowest form, in r²SCAN": {"form": "The guest is on a site of B, 0.11 Å from its centre. Empty or shared site: B (1.7 Å from the guest). An atom of B (2.0 Å from the guest) lies off the sites, 1.45 Å from an atom of B. An atom of B (2.0 Å from the guest) lies off the sites, 1.45 Å from an atom of B.", "guest's nearest atoms' distances, Å": {"B": [1.95, 1.96, 1.99, 1.99]}, "guest's moment, μB": 0.0, "relaxation volume, Å³": 20.4, "atoms around the guest (x y z from it, Å)": "B 1.93 -0.28 0.00; B 1.21 -1.53 0.00; B -0.07 1.99 0.00; B -1.76 -0.94 0.00; Zr -0.15 -1.86 -1.85; Zr 1.53 1.06 1.85; Zr -0.15 -1.86 1.85; Zr 1.53 1.06 -1.85; Zr -1.67 0.97 -1.79; Zr -1.67 0.97 1.79; B 1.52 2.86 0.00; B -1.72 -2.74 0.00; B -1.66 2.82 0.00; B -3.27 0.03 0.00; B 1.41 -3.05 0.00; B 3.35 0.30 0.00"}, "the highest saddle, in r²SCAN": {"on a hop in which": "the guest moves 1.58 Å", "guest's nearest atoms' distances, Å": {"B": [1.8, 2.12, 2.18], "Zr": [2.11, 2.12, 2.31]}, "guest's Bader charge, e": -0.54, "guest's Bader volume, Å³": 10.1, "guest's moment, μB": 0.0, "relaxation volume, Å³": 16.9, "atoms around the guest (x y z from it, Å)": "B 0.00 -0.32 -1.77; Zr 1.90 0.78 0.49; Zr -1.91 0.78 0.49; B 0.00 1.57 -1.42; B 0.00 -0.27 2.16; Zr 0.00 -2.26 0.45; B 1.58 -1.17 -1.40; B -1.59 -1.17 -1.40; B 0.00 1.57 2.18; B 1.61 -1.18 2.21; B -1.61 -1.18 2.20; B 1.60 2.49 -1.39; B -1.60 2.49 -1.39; Zr 0.00 3.39 0.39; B 3.18 -0.25 -1.39; B -3.19 -0.25 -1.39"}, "path": {"about": "Energies here are r²SCAN's with the quicker settings, over form A, which is the lowest with the final ones. These hops can be repeated without end, and each round advances the guest by 1.58 Å along [1 0 0] on average.", "forms": {"A": {"energy, eV": 0.0, "form": "The guest is on a site of B, 0.11 Å from its centre. Empty or shared site: B (1.7 Å from the guest). An atom of B (2.0 Å from the guest) lies off the sites, 1.45 Å from an atom of B. An atom of B (2.0 Å from the guest) lies off the sites, 1.45 Å from an atom of B."}, "B": {"energy, eV": 1.73, "form": "The guest lies off the sites, 1.58 Å from the nearest."}}, "hops": [{"from": "B", "to": "B", "in which": "the guest moves 1.58 Å", "top, eV": 1.85}]}, "run_times": ["r²SCAN relaxation of the perfect supercell, in our DFT code (192 atoms): 78 s on 16 vCPUs (AMD EPYC).", "r²SCAN single points at the full cutoff, on the fine mesh with a search for lower electronic states, and on the coarse mesh, in our DFT code, 5 runs (192 to 193 atoms): 554 to 786 s each on 32 vCPUs (AMD EPYC, Intel Xeon).", "single points in PBEsol, RPBE, optB86b-vdW, in our DFT code, 2 runs (192 to 193 atoms): 308 to 1,763 s each on 8 vCPUs (AMD EPYC, Intel Xeon).", "relaxations of a reference crystal or molecule in each functional, in our DFT code, 8 runs (1 to 36 atoms): 7 to 52 s each on 8 vCPUs (AMD EPYC).", "a search for forms and paths with the learned potential PET-OMat-S 1.0, which only proposes structures (193 atoms): 4,412 s on 8 vCPUs (AMD EPYC).", "a stretch of the search for the lowest path, which is many r²SCAN relaxations and elastic bands, in our DFT code, 9 runs (193 atoms): 1,539 to 4,483 s each on 16 vCPUs (AMD EPYC, AMD EPYC 9755, Intel Xeon).", "single points in HSE06, in our DFT code (193 atoms): 5,689 s on 32 vCPUs (Intel Xeon)."]}